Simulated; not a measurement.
{"film": "amorphous In–Sn oxide (In:Sn = 1:1)", "defect": "an oxygen vacancy", "series": "Oxygen vacancies in amorphous In–Sn oxide (In:Sn = 1:1), from site to site", "method": "Plane-wave PAW DFT in our DFT code, at the one k-point (¼, ¼, ¼) and at the film's own fixed lattice. r²SCAN found the structures, with the middle of a smooth cutoff at 330 eV in the searches and then at 540 eV. HSE06, DD-PBE0 and HISS are single points at those structures, at 510 eV. DD-PBE0 has 1/ε∞ = 0.252 of exact exchange, by the film's calculated ε∞, and HISS is a double range-separated hybrid. An even number of electrons was relaxed without spin, and then tested for a lower magnetic state in r²SCAN, but in the hybrids only at saddles with a narrow gap. \"HSE06, relaxed\" is no single point, but has each structure converged again in HSE06. At each charge DFT relaxed starting structures about the site, and for a full shell that stayed there a learned potential proposed more. The lowest form at the site was taken, which needn't be the lowest in the cell. Where hops were searched, it then settled, step by step, into any lower minimum that it reaches with its electrons kept, either over less than 0.2 eV or, if that minimum is no hop away, by a way no higher than its lowest hop. Values are for the settled form unless they say otherwise. A vacancy lies at that O site of the perfect film which is left over when all O are matched to those by the least movement, so it can move while trapped electrons stay on some of the same metals. An ionised one often settles at another site, and its main level then includes that move. Annealing, which wasn't done, would let an ionised one find lower sites and the glass close up further about it, and so raise its levels. Where no other start held two electrons, some moved metals or an O by 1 to 3 Å to make room for them, and how fast such a form arises is unknown. A hop moves an O or H by over 1.5 Å to another site, or changes what an H is bonded to. It keeps any trapped electrons at every minimum and saddle on its way, and in r²SCAN has a barrier back of at least 0.15 eV. Its barrier is r²SCAN's highest saddle over the start, with no zero-point energy or correction for images. Where it has several, those within 0.1 eV of that one were tested too, and some lower ones, as where its prefactor is large. Its rate adds the waiting time over any of them that lengthens the wait by a quarter or more in some method. An untested one may still be the slowest. A rate is along that one way, and counts no time in any minimum but the start. A hop's end may fall further. A single hop may be undone, so these aren't the activation energies of diffusion. Climbing-image nudged elastic bands (NEBs) ran towards the likeliest neighbouring minima. A saddle was sought at each hump, and any that converged was relaxed down both sides, until saddles, or NEBs with no hump, joined the two ends, or a few rounds had run. The lowest hops found are given, with each sort of end in turn. Rates are from harmonic transition-state theory with quantum modes and no thermal expansion, times Skodje and Truhlar's tunnelling factor for a parabolic barrier. A prefactor is one saddle's rate divided by exp(−barrier/kT), so it includes the zero-point energy, which the barrier leaves out. Every method's rate has r²SCAN's prefactor, in which any other mode within 15 cm⁻¹ of zero counts as 15. The modes are the whole cell's, at the lower cutoff. Structures and charges are r²SCAN's. A metal counts as bonded to O and to H within 2.65 and 2.45 Å for In and 2.6 and 2.35 Å for Sn. A bond to O is broken or made if it passes that by 0.15 Å on both sides. Coordinates are in Å from the O, the vacant site, the H or the middle of two H.", "film's_making": "The film is modelled by 6 cubic and periodic cells of 154 atoms, with no surface and no hydrogen of their own. They're fully oxidised (In at +3, Sn at +4), so no cation dopes them, and they have no carriers. A learned potential cooled each from a melt, at 30 K/ps from 1,900 to 700 K, at no pressure. Its cations began mixed at random, and cells so small can't show whether they would separate. 1 more of this film's cells was dropped for beginning to crystallise. r²SCAN relaxed the cells to zero pressure, though a cube keeps a shear stress, mostly of 1 to 2 GPa, and aged them: it put a vacancy (neutral, and +2) or a proton at each O, or a hydride beside each metal atom, relaxed, undid that and relaxed again, and kept forms that were over 0.04 eV lower with no O–O or metal–metal bond. A wider search can still find lower ones. A sputtered or ALD film isn't made so, and its structure may differ.", "known_errors": "A random sample of defects was repeated, across some tens of amorphous oxides of In or Sn with various other cations. At the same structures, 55 r²SCAN barriers differed in VASP by 0.04 eV (root mean square; 5% of their mean). Against the RPA at the same structures, 227 barriers differed by 14% of their mean in r²SCAN, 8% in HSE06, 7% in DD-PBE0 and 18% in HISS (root mean squares). On average r²SCAN's were 7% lower, and HISS's 7% higher. The following tests are of the same methods in amorphous In–Ga–Zn oxides, and not in this film. At 34 sites r²SCAN's search was repeated with twice the effort and another seed. Of their 50 lowest barriers, 37 stayed within 0.05 eV. The rest moved by a median of 24%, and three several-fold, mostly as the defect began in another form. At the full cutoff and with opposite finite differences, 12 hops' r²SCAN prefactors moved by 0.08 of a decade (root mean square; 20%), but the harmonic approximation itself wasn't tested. Converged again in cells eight times as large, in r²SCAN at the lower cutoff, 61 barriers moved by 0.10 eV (root mean square; 12% of their mean), and most where the defect rearranges the film widely. Nine more had saddles whose filled level lay over r²SCAN's conduction edge or within 0.3 eV of it, and at least four of those ionised. Even with their electrons kept at the defect, the nine fell by 25% on average (17% in HSE06 at those structures), and two by over 75%. ", "lab_check": "Nothing that this method gives for defects in this film has been checked against measurements. Against six measured amorphous oxides with Sn or Mg, HSE06's gaps were on average 31% too narrow, and HISS's and DD-PBE0's 12 and 15% off (root mean squares). What follows is of the same method in oxides of In, Ga and Zn alone. We found no measured barrier or rate that is known to be this defect's, so these values are unchecked. Models of films' anneals and transistors' drift that were built on like calculations have missed their tests against measurements.", "cell": {"atoms": "In28 Sn28 O98", "side_Å": 12.62, "film's_density_g/cm³": 6.7}, "site": "cell 2, site 89 (In2Sn2), an O that was chosen at random, apart from its cell's others", "charges": [{"charge": "+2", "start": {"vacant_O_site_in_the_perfect_film": {"its_metals_(and_how_many_O_each_has)": "Sn at 2.09 Å (6 O), Sn at 2.15 Å (6 O), In at 2.24 Å (7 O), In at 2.57 Å (6 O)", "Bader_charge_e": -1.32, "electron's_potential_energy_over_the_mean_at_O_eV": 0.07}}, "search": "11 relaxations at neighbouring places, 15 NEBs and 17 saddles", "hops": [{"hop": "the vacancy moves", "saddles_on_the_way": 1, "film's_change": {"furthest_move": "O by 2.06 Å", "move_over_0.5_Å": "2 O", "bonds_broken": "2 In–O", "bonds_made": "1 In–O"}, "saddle": {"its_unstable_mode_moves_most": "O", "moving_O's_metals": "Sn at 1.88 Å (5 O), Sn at 1.95 Å (6 O)", "atoms_within_3.5_Å_of_the_moving_O_xyz": "O 0.00 0.00 0.00; Sn 1.07 0.85 -1.28; Sn -1.02 -1.34 0.98; O -1.12 0.19 2.36; O -0.64 -2.50 -0.72; O 0.42 2.78 -0.68; O 1.48 -0.90 -2.35; O 0.43 -2.13 2.07; O 1.99 0.66 2.32; O -2.94 -1.13 0.43; In 1.42 -2.72 -1.30; O 0.26 1.54 -2.97; O 2.80 1.67 -0.80", "imaginary_wavenumber_cm⁻¹": 130}, "end": {"metals_about_the_emptied_site": "In2Sn2"}, "end_over_the_start_eV": {"r²SCAN": 0.03, "HSE06": 0.11, "DD-PBE0": 0.11, "HISS": 0.22, "HSE06, relaxed": 0.12}, "barrier_eV": {"r²SCAN": 0.37, "HSE06": 0.34, "DD-PBE0": 0.34, "HISS": 0.31, "HSE06, relaxed": 0.35}, "barrier's_range_across_methods": {"eV": 0.05, "percent_of_their_mean": 16}, "zero-point_change_eV": -0.01, "rates": {"100 °C": {"prefactor_THz": 6.1, "log10_of_the_rate_per_second": {"r²SCAN": 7.8, "HSE06": 8.2, "DD-PBE0": 8.2, "HISS": 8.6, "HSE06, relaxed": 8.0}, "range_in_decades": 0.7}, "250 °C": {"prefactor_THz": 6.0, "log10_of_the_rate_per_second": {"r²SCAN": 9.3, "HSE06": 9.5, "DD-PBE0": 9.5, "HISS": 9.8, "HSE06, relaxed": 9.4}, "range_in_decades": 0.5}, "400 °C": {"prefactor_THz": 6.0, "log10_of_the_rate_per_second": {"r²SCAN": 10.0, "HSE06": 10.3, "DD-PBE0": 10.3, "HISS": 10.4, "HSE06, relaxed": 10.1}, "range_in_decades": 0.4}}}, {"hop": "the vacancy moves", "saddles_on_the_way": 1, "film's_change": {"furthest_move": "O by 2.23 Å", "move_over_0.5_Å": "5 O, 2 Sn and 1 In", "bonds_broken": "3 In–O and 1 Sn–O", "bonds_made": "1 In–O and 3 Sn–O"}, "saddle": {"its_unstable_mode_moves_most": "Sn", "moving_O's_metals": "In at 2.18 Å (6 O), In at 2.22 Å (5 O), Sn at 2.39 Å (6 O), Sn at 2.51 Å (6 O)", "atoms_within_3.5_Å_of_the_moving_O_xyz": "O 0.00 0.00 0.00; In 1.27 1.73 0.36; In 1.46 -1.53 -0.67; Sn -1.13 0.07 2.11; Sn -0.27 0.55 -2.43; O 0.90 2.04 -1.71; O -2.29 1.46 1.33; O 3.03 -0.04 -0.29; O 1.53 -0.37 -2.62; O 0.65 -2.97 0.69; O 0.25 -1.06 2.95; O -2.28 0.83 -2.01; O 2.22 0.82 2.10; O -2.20 -1.67 1.77; O -1.77 -2.65 -1.03", "imaginary_wavenumber_cm⁻¹": 99}, "end": {"metals_about_the_emptied_site": "InSn2"}, "end_over_the_start_eV": {"r²SCAN": -0.74, "HSE06": -0.54, "DD-PBE0": -0.55, "HISS": -0.4, "HSE06, relaxed": -0.57}, "barrier_eV": {"r²SCAN": 0.4, "HSE06": 0.5, "DD-PBE0": 0.5, "HISS": 0.59, "HSE06, relaxed": 0.52}, "barrier's_range_across_methods": {"eV": 0.2, "percent_of_their_mean": 39}, "zero-point_change_eV": -0.04, "rates": {"100 °C": {"prefactor_THz": 30.0, "log10_of_the_rate_per_second": {"r²SCAN": 8.1, "HSE06": 6.7, "DD-PBE0": 6.7, "HISS": 5.5, "HSE06, relaxed": 6.5}, "range_in_decades": 2.6}, "250 °C": {"prefactor_THz": 27.0, "log10_of_the_rate_per_second": {"r²SCAN": 9.6, "HSE06": 8.6, "DD-PBE0": 8.6, "HISS": 7.7, "HSE06, relaxed": 8.5}, "range_in_decades": 1.9}, "400 °C": {"prefactor_THz": 25.0, "log10_of_the_rate_per_second": {"r²SCAN": 10.4, "HSE06": 9.6, "DD-PBE0": 9.7, "HISS": 9.0, "HSE06, relaxed": 9.5}, "range_in_decades": 1.5}}}, {"hop": "the vacancy moves", "saddles_on_the_way": 2, "film's_change": {"furthest_move": "O by 2.37 Å", "move_over_0.5_Å": "2 O and 1 In", "bonds_broken": "4 In–O and 2 Sn–O", "bonds_made": "6 In–O and 1 Sn–O"}, "saddle": {"its_unstable_mode_moves_most": "O", "moving_O's_metals": "Sn at 2.08 Å (5 O), In at 2.48 Å (6 O), In at 2.50 Å (6 O)", "atoms_within_3.5_Å_of_the_moving_O_xyz": "O 0.00 0.00 0.00; Sn 0.38 0.20 2.03; In 0.11 1.14 -2.20; In -2.34 0.88 0.11; O -1.68 0.38 2.06; Sn -0.23 -2.71 -0.16; O -1.92 0.71 -1.95; O 2.25 0.88 1.62; O -1.50 -2.11 -1.53; Sn 2.44 2.01 0.08; O 2.97 0.39 -1.10; O 1.43 2.69 -1.49; O -1.48 -2.81 1.43", "imaginary_wavenumber_cm⁻¹": 161}, "end": {"metals_about_the_emptied_site": "InSn2"}, "end_over_the_start_eV": {"r²SCAN": -0.01, "HSE06": 0.14, "DD-PBE0": 0.14, "HISS": 0.25, "HSE06, relaxed": 0.18}, "barrier_eV": {"r²SCAN": 0.77, "HSE06": 1.0, "DD-PBE0": 1.0, "HISS": 1.24, "HSE06, relaxed": 1.04}, "barrier's_range_across_methods": {"eV": 0.47, "percent_of_their_mean": 47}, "zero-point_change_eV": -0.07, "rates": {"100 °C": {"prefactor_THz": 26.0, "log10_of_the_rate_per_second": {"r²SCAN": 3.0, "HSE06": -0.1, "DD-PBE0": -0.1, "HISS": -3.4, "HSE06, relaxed": -0.6}, "range_in_decades": 6.4}, "250 °C": {"prefactor_THz": 19.0, "log10_of_the_rate_per_second": {"r²SCAN": 5.9, "HSE06": 3.6, "DD-PBE0": 3.6, "HISS": 1.3, "HSE06, relaxed": 3.2}, "range_in_decades": 4.6}, "400 °C": {"prefactor_THz": 16.0, "log10_of_the_rate_per_second": {"r²SCAN": 7.5, "HSE06": 5.7, "DD-PBE0": 5.7, "HISS": 3.9, "HSE06, relaxed": 5.4}, "range_in_decades": 3.6}}}]}, {"charge": "0", "start": {"vacant_O_site_in_the_perfect_film": {"its_metals_(and_how_many_O_each_has)": "Sn at 2.09 Å (6 O), Sn at 2.15 Å (6 O), In at 2.24 Å (7 O), In at 2.57 Å (6 O)", "Bader_charge_e": -1.32, "electron's_potential_energy_over_the_mean_at_O_eV": 0.07}, "trapped_electrons": {"of_the_highest_filled_level": "Sn with 4 O has 21% (and gains 0.79 e), Sn with 5 O has 9% (and gains 0.31 e)", "closest_of_those_metals": "Sn–Sn at 2.85 Å, against 3.08 in the perfect film"}}, "search": "12 relaxations at neighbouring places, 15 NEBs and 18 saddles", "ionising": "It can give electrons to the conduction band. In r²SCAN the lowest such way found has its top 0.09 eV over the start. That is only an upper bound, and has no rate, since the band lies well over its true edge at this k-point. That way is lower than any hop that was found at this charge, so in r²SCAN it would probably ionise first.", "hops": [{"hop": "the vacancy moves", "saddles_on_the_way": 1, "film's_change": {"furthest_move": "O by 3.29 Å", "move_over_0.5_Å": "1 O", "bonds_broken": "2 In–O and 1 Sn–O", "bonds_made": "1 In–O and 2 Sn–O"}, "saddle": {"its_unstable_mode_moves_most": "O", "moving_O's_metals": "Sn at 2.06 Å (5 O), Sn at 2.20 Å (5 O), In at 2.34 Å (6 O), Sn at 2.53 Å (6 O)", "atoms_within_3.5_Å_of_the_moving_O_xyz": "O 0.00 0.00 0.00; Sn -0.05 -2.01 -0.43; Sn 1.42 0.37 -1.64; In -2.15 0.48 0.79; Sn 0.96 -0.23 2.32; O 1.85 -1.52 -1.18; O -2.06 -1.70 -0.66; O 0.78 -2.54 1.25; O 2.71 -0.13 1.20; O 1.02 2.30 -1.63; O -2.42 1.73 -0.83; O -1.36 2.12 1.87; O 1.54 1.82 2.45"}, "end": {"trapped_electrons": {"of_the_highest_filled_level": "Sn with 4 O has 27% (and gains 0.91 e)"}, "metals_about_the_emptied_site": "InSn2"}, "end_over_the_start_eV": {"r²SCAN": -0.27, "HSE06": -0.25, "DD-PBE0": -0.26, "HISS": -0.29, "HSE06, relaxed": -0.26}, "barrier_eV": {"r²SCAN": 0.99, "HSE06": 1.19, "DD-PBE0": 1.26, "HISS": 1.69, "HSE06, relaxed": 1.21}, "barrier's_range_across_methods": {"eV": 0.7, "percent_of_their_mean": 56}, "notes": ["At the saddle, in r²SCAN, HSE06, HISS and relaxed HSE06, the highest filled level lies over the conduction edge or within 0.3 eV of it, so in a larger cell the band may take its electrons.", "At the saddle, the program warns of gap_may_close in HSE06, DD-PBE0 and relaxed HSE06.", "It has no rates, as the start or the saddle has another imaginary mode, or the saddle none."]}], "notes": ["The search went on past any minimum in which its electrons stayed on the same two metals, or in the same lone pair of a Sn, Sb or Ge, and counted that as its own site."]}], "note_on_the_runs": "A run of rough relaxations has up to four, with the time of all and the steps of the longest.", "run_times": ["rough r²SCAN relaxations of a search, in our DFT code, 6 runs (153 atoms): 278 to 414 s each on 4 vCPUs (AMD EPYC).", "rough r²SCAN bands, with their saddles and descents, in our DFT code, 30 runs (153 atoms): 214 to 3,994 s each on 4 vCPUs (AMD EPYC, Intel Xeon).", "r²SCAN saddle search and single point, in our DFT code, 5 runs (153 atoms): 172 to 458 s each on 8 vCPUs (AMD EPYC, Intel Xeon).", "single points in HSE06, DD-PBE0, HISS, with the search for lower states, in our DFT code, 8 runs (153 atoms): 36 to 114 s each on one H100.", "HSE06 saddle search and single point, in our DFT code, 4 runs (153 atoms): 28 to 31 s each on one H100.", "r²SCAN relaxation and single point, in our DFT code, 4 runs (153 atoms): 139 to 265 s each on 8 vCPUs (AMD EPYC, Intel Xeon).", "HSE06 relaxation and single point, in our DFT code, 4 runs (153 atoms): 21 to 34 s each on one H100.", "the whole cell's rough r²SCAN force constants, by finite differences, in our DFT code, 6 runs (153 atoms): 134 to 161 s each on one H100."]}